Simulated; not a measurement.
{"series": "Substitutional Ag at the 1/2⟨110⟩ edge dislocation in fcc elements", "what_changes": "the host", "about": "These values are gathered from the members' own records, and the series may have further members that aren't given here. A pair of members is compared in the methods that have both. The methods disagree on it if two put it in opposite orders, each by more than any stated margin, and it's otherwise too close to tell if one is within that margin. Signs are counted likewise. A percentage is null where the mean size is within the margin. Agreement between methods doesn't show that they're right.", "quantities": [{"quantity": "the binding energy at the best place found, in eV (positive for attraction)", "methods_and_checks": ["Plane-wave PAW DFT, on periodic arrays of dislocations 1 to 4 nm apart. PBEsol relaxed the structures, or RPBE those of Fe, Co and Ni, and the other methods are single points. This kind of calculation narrowly missed its check against measurements. r²SCAN gave 9 of 13 bindings within a factor of 1.5 (median error 18%), while H in Al, N in Fe, O in Ta and Ag in Al were 36 to 70% too weak. Differences between like cases had 13 of 16 signs right, but a median error of 53%, where 50% was allowed. That covers only the hosts Al, Fe, Ni, Cu, Ag, Ta and W."], "members": [{"member": "Al", "note": "Its record lists doubts.", "PBEsol": 0.05, "r²SCAN": 0.04, "RPBE": 0.03}, {"member": "Ni"}, {"member": "Cu"}, {"member": "Rh"}, {"member": "Pd", "PBEsol": 0.14, "RPBE": 0.13}, {"member": "Ir", "r²SCAN": 1.0}, {"member": "Pt"}, {"member": "Au", "note": "Its record lists doubts.", "PBEsol": 0.01, "r²SCAN": 0.02, "RPBE": 0.02}]}]}